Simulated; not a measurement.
{"formula": "SrTeS3", "space_group": "P2_12_12_1", "property": "Bader charges", "method": {"name": "r²SCAN+rVV10, with Bader's analysis of the density", "program": "our DFT code", "known_error": "In our tests on over 100 crystals, our DFT code's and VASP's mean charges of an element differed by 0.01 e in the median, and by about 0.3 e at most, in perchlorates, where our DFT code's match a calculation with all the electrons."}, "notes": ["Sites are numbered by element in the order of the structure's list, and are given only where an element's atoms differ by 0.05 e or more.", "A Bader charge is not an oxidation state: in a salt it's usually smaller, and in an alloy it also counts how the atoms share the space.", "Our own script averages the atoms' charges, and gives any maximum of the density on a bond between two like atoms of a non-metal or metalloid to those atoms.", "The values leave out spin–orbit coupling.", "The remaining notes are on the crystal's structure and ground state.", "The gap in r²SCAN+rVV10 is typically 20 to 30% too narrow, by our tests."], "caution": "The crystal's structure or ground state is in some doubt; see the notes after the results.", "structure": {"cell": {"a": 4.271, "b": 8.147, "c": 14.368}, "sites": [["Sr", "4a", 0.0148, 0.1566, 0.1652], ["Te", "4a", 0.1091, 0.4051, 0.5741], ["S", "4a", 0.0094, 0.7787, 0.1377], ["S", "4a", 0.0178, 0.56, 0.7137], ["S", "4a", 0.0402, 0.4037, 1.0001]], "relaxed_in": "r²SCAN+rVV10", "starting_structure": "a guess, made by putting other elements into another crystal's structure, and relaxing or resizing it with learned potentials"}, "values": {"mean_charges_e": {"Sr": 1.57, "Te": 1.22, "S": -0.93}, "charges_of_unlike_sites_e": {"S1": -0.88, "S2": -0.97, "S3": -0.94}, "mean_basin_volumes_Å3": {"Sr": 19.0, "Te": 21.8, "S": 28.1}}, "ground_state": {"method": "r²SCAN+rVV10", "program": "our DFT code", "energy_above_hull_meV_per_atom": 0, "magnetic_order": "none"}, "notes_on_the_results": {"notes": ["The remaining notes are on the crystal's structure and ground state.", "Only estimates put some other structures of this formula higher, so one may still be lower. They rest partly on a stored DFT result in our DFT code's r²SCAN, shifted by a fit to the scale of our DFT code's r²SCAN+rVV10, and partly on a structure that a learned potential relaxed, and DFT didn't."]}, "run_times": {"this_property": ["Our DFT code, r²SCAN+rVV10 single point with Bader charges (20 atoms, 84 k-points): 17 s on 16 vCPUs (AMD EPYC)."]}}